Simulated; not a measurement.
{"material": "P6₃/mmc V₂AlC(0001) on P4/nmm LaSF(001)", "family": "metals on semiconductors and insulators", "design": {"substrate": "LaSF", "film": "V2AlC", "fit": 1}, "method": "One abrupt interface between two stoichiometric slabs in vacuum, at 0 K, with the film strained to the substrate. Indices are on the axes of each space group's standard setting. Each crystal was relaxed beforehand in r²SCAN+rVV10 in VASP. The learned potential PET-MAD ranked its faces and endings, and with D3 chose the arrangement, and but for magnetic metals and some other magnets set the film's thinning and inner displacements and each slab's far face, which DFT holds as they are. r²SCAN+rVV10 in our DFT code (PAW, 480 eV, dipole correction) relaxed up to 6 Å on each side of the interface, and the same atoms of each slab alone, for up to three pairs of endings. The values are those of the pair with the highest work of separation less the cost of its two cuts, which is the potential's less what the bare slabs gain in DFT. Band edges are those of the unstrained bulk crystals in HSE06, plus any spin–orbit shift from r²SCAN in VASP, lined up by the atoms' potentials in each slab's middle, and followed to the interface along any field there.", "check_against_measurements": {"summary": "The barriers were compared with published measurements on 249 pairs, whatever face was measured and with a pair's two barriers related by its measured gap, and were 0.45 eV off for electrons and 0.53 for holes (root mean square), with the largest misses on wide gaps. Their differences between two substrates under one metal beat predicting none, though for electrons only narrowly without the gaps of over 5 eV, but those between two metals on one substrate didn't: they were 0.44 eV off against 0.38, though 70% of those measured at 0.2 eV or more had the right sign. The works were compared with those of 62 pairs, mostly from liquid drops on ceramics or glass and then raised by 28% (the median by which the solid metals' calculated surface energies exceed their liquids' measured surface tensions), and were 0.76 J/m² too high on average, most of all on nitrides, SiC and diamond, and their differences were worse than predicting none (1.04 against 0.54 J/m²). The dipole is unchecked. Where two metals' barriers were calculated to differ by 0.65 eV or more, the measured difference was typically a third of that, so a ranking of metals is the calculation's, and may not hold in real contacts. The 25 electron barriers that were calculated at 0.6 eV or less, with 1.5 eV or more for holes, were 0.5 eV too low on average. About a fifth of the library was added after this comparison: most of its magnets, ordered alloys and semimetals, every crystal of over 24 atoms, and those with Pr, Nd or a noble gas. Eleven electron barriers with those metals, seven of them Cr's, were then 0.77 eV off, or 0.43 without Cr on BN, which was 2.2 eV too low. Three more were stopped unfinished.", "properties": {"electron barrier": {"bar": "missed, with an error in a change of substrate of 0.63 eV, against a bar of 0.40 and 1.31 for predicting no change", "least_change_taken_as_resolved": "0.65 eV"}, "hole barrier": {"bar": "missed, with an error in a change of substrate of 0.80 eV, against a bar of 0.40 and 1.71 for predicting no change", "least_change_taken_as_resolved": "0.8 eV"}}, "failed": {"a barrier's change between two metals on one substrate": "an error of 0.44 eV, against a bar of 0.40 and 0.38 for predicting no change", "work of separation": "an error in a change of 1.04 J/m², against a bar of 0.45 and 0.54 for predicting no change"}}, "known_limit": "Against measurements of liquid metals on crystals with a gap, this method's works of separation did worse than predicting no change. They are those of ideal, clean faces, and can be many times the measured ones, above all on diamond, SiC and nitrides.", "warnings": ["Nothing tests how far the two crystals would react in time, or whether this interface could be grown. Other faces, endings or oxygen contents can give very different values."], "caution": "Some of these results are doubtful; see the notes after them.", "substrate": {"formula": "LaSF", "space_group": "P4/nmm", "lattice_lengths_A": [4.039, 4.039, 6.932], "face": "(001)", "cells_in_the_ending": 1, "outer_planes_before_relaxing": "S, La at 0.8 Å, F₂ at 2.4 Å", "on_the_relaxed_bare_face": "each element's outermost atom lies at a depth of 0.0 Å for S, 0.9 Å for La and 2.5 Å for F", "hse06_gap_eV": 2.35, "r2scan_rvv10_gap_without_spin_orbit_coupling_eV": 1.82, "spin_orbit_coupling_included": true, "bare_ionisation_energy_eV": 7.01, "bare_electron_affinity_eV": 4.66}, "film": {"formula": "V2AlC", "space_group": "P6_3/mmc", "lattice_lengths_A": [2.88, 2.88, 13.097], "face": "(0001)", "cells_in_the_ending": 1, "outer_planes_before_relaxing": "V, C at 1.1 Å, V at 2.3 Å", "on_the_relaxed_bare_face": "each element's outermost atom lies at a depth of 0.0 Å for V, 1.1 Å for C and 4.4 Å for Al", "note": "The lattice lengths are the unstrained crystal's, and the bare levels the strained film's.", "bare_work_function_eV": 5.03}, "fit": "12 cells of V₂AlC(0001) on 5 of LaSF(001), with [11-20] along [110], in 81.6 Å² and 186 atoms; the film is strained by −0.8% and −4.6% in the plane and +1.5% along its normal", "values": {"electron_barrier_eV": -0.14, "hole_barrier_eV": 2.5, "work_of_separation_J_per_m2": 2.53, "shortest_distance_across_A": 2.31, "interface_dipole_eV": 0.51}, "standard_errors": {"electron_barrier_eV": 0.2, "hole_barrier_eV": 0.2, "interface_dipole_eV": 0.2}, "definitions": {"electron_barrier_eV": "The substrate's conduction edge less the Fermi level.", "hole_barrier_eV": "The Fermi level less the substrate's valence edge.", "work_of_separation_J_per_m2": "The energy to part the interface into two relaxed slabs, with the film still strained.", "shortest_distance_across_A": "The shortest distance between an atom of the substrate and one of the film.", "interface_dipole_eV": "How far joining raises the film's levels against the substrate's, from where a common vacuum level puts them.", "standard_errors": "Rough allowances for tied endings, a field in a slab, charge in r²SCAN's bands or a semimetal's gap on the k-mesh. They aren't statistical, and leave out the method's own error."}, "search": ["the learned potential PET-MAD, with D3's dispersion, relaxed 32 placings of 2 pairs of endings, and has a work of separation of 2.88 J/m² for this one", "LaSF ends, before relaxing and in one cell of its face, in S, La at 0.8 Å, F₂ at 2.4 Å", "V₂AlC ends, before relaxing and in one cell of its face, in V, C at 1.1 Å, V at 2.3 Å"], "other_endings": [], "bonding": "shortest distance across 2.31 Å (V–S, the film's atom first); contacts within 1.17 times their covalent radii and 0.7 Å of both atoms' shortest: V–S 15.9 per nm² at 2.31–2.60 Å, V–La 1.2 per nm² at 2.99 Å", "structure": {"cell_A": [[4.039, 4.039, 0.0], [-12.116, 8.077, 0.0], [0.0, 0.0, 46.08]], "symbols": "S La F F La S S La F F La S S La F F La S S La F F La S S La F F La S S La F F La S S La F F La S S La F F La S S La F F La S S La F F La S S La F F La S S La F F La S S La F F La S S La F F La S S La F F La S Al V C V Al V C V Al V C V Al V C V Al V C V Al V C V Al V C V Al V C V Al V C V Al V C V Al V C V Al V C V Al V C V Al V C V Al V C V Al V C V Al V C V Al V C V Al V C V Al V C V Al V C V Al V C V Al V C V Al V C V", "substrate_atoms": 90, "positions_from_the_learned_potential_A": [[-6.06, 8.08, 6.99], [-8.07, 10.09, 7.88], [-8.07, 8.07, 9.5], [-6.06, 10.09, 9.5], [-6.06, 8.08, 11.1], [-8.08, 10.1, 11.93], [-6.06, 8.08, 14.03], [-8.08, 10.1, 14.85], [-8.08, 8.08, 16.44], [-6.06, 10.1, 16.44], [-6.06, 8.08, 18.04], [-8.08, 10.1, 18.86], [-6.06, 8.08, 20.96], [-8.07, 10.09, 21.73], [-8.07, 8.17, 23.41], [-6.14, 10.09, 23.41], [-6.07, 8.09, 25.05], [-8.2, 10.22, 26.09], [-2.02, 4.04, 6.99], [-4.03, 6.05, 7.88], [-4.03, 4.03, 9.5], [-2.02, 6.05, 9.5], [-2.02, 4.04, 11.1], [-4.04, 6.06, 11.93], [-2.02, 4.04, 14.03], [-4.04, 6.06, 14.85], [-4.04, 4.04, 16.44], [-2.02, 6.06, 16.44], [-2.02, 4.04, 18.04], [-4.04, 6.06, 18.86], [-2.02, 4.04, 20.96], [-4.05, 6.07, 21.73], [-4.04, 4.01, 23.45], [-1.99, 6.06, 23.45], [-2.0, 4.02, 24.86], [-3.88, 5.9, 26.13], [-6.06, 4.04, 6.99], [-8.07, 6.05, 7.88], [-4.03, 8.07, 9.5], [-6.06, 6.05, 9.5], [-6.06, 4.04, 11.1], [-8.08, 6.06, 11.93], [-2.02, 8.08, 14.03], [-8.08, 6.06, 14.85], [-4.04, 8.08, 16.44], [-6.06, 6.06, 16.44], [-2.02, 8.08, 18.04], [-8.08, 6.06, 18.86], [-2.02, 8.08, 20.96], [-8.07, 6.06, 21.78], [-4.04, 7.98, 23.43], [-5.96, 6.06, 23.42], [-6.07, 4.06, 24.94], [-8.08, 6.07, 25.54], [-10.09, 8.08, 6.99], [0.0, 2.01, 7.88], [-8.07, 12.11, 9.5], [-10.09, 10.09, 9.5], [-10.09, 8.08, 11.1], [0.0, 2.02, 11.93], [-10.1, 8.08, 14.03], [0.0, 2.02, 14.85], [0.0, 0.0, 16.44], [2.02, 2.02, 16.44], [-10.1, 8.08, 18.04], [0.0, 2.02, 18.86], [-10.1, 8.08, 20.96], [0.01, 2.01, 21.71], [0.0, 0.02, 23.46], [2.0, 2.02, 23.45], [-10.07, 8.06, 24.92], [-0.19, 2.21, 26.05], [2.02, 4.04, 6.99], [0.0, 6.05, 7.88], [0.01, 4.03, 9.5], [-2.02, 2.02, 9.5], [2.02, 4.04, 11.1], [0.0, 6.06, 11.93], [2.02, 4.04, 14.03], [0.0, 6.06, 14.85], [0.0, 4.04, 16.44], [-2.02, 2.02, 16.44], [2.02, 4.04, 18.04], [0.0, 6.06, 18.86], [2.02, 4.04, 20.96], [-0.0, 6.06, 21.71], [0.01, 4.03, 23.38], [-2.01, 2.01, 23.38], [2.01, 4.05, 24.88], [0.17, 5.89, 26.0], [1.58, 4.48, 39.09], [-2.0, 2.0, 36.88], [0.47, 5.58, 35.74], [1.6, 4.46, 34.58], [-1.98, 1.97, 32.41], [1.59, 4.47, 30.19], [0.47, 5.58, 29.04], [-2.01, 2.0, 27.81], [-0.44, 2.46, 39.09], [0.02, 4.02, 36.88], [-1.55, 3.56, 35.74], [-0.42, 2.44, 34.58], [0.04, 3.99, 32.41], [-0.43, 2.45, 30.2], [-1.54, 3.56, 28.98], [0.02, 4.03, 27.81], [-7.84, 11.88, 39.09], [0.69, 1.32, 36.88], [-0.87, 0.87, 35.74], [-7.82, 11.86, 34.58], [0.71, 1.3, 32.41], [-7.83, 11.89, 30.25], [-0.88, 0.87, 29.02], [0.71, 1.31, 27.97], [-7.17, 9.19, 39.09], [-6.71, 10.75, 36.88], [-8.28, 10.29, 35.74], [-7.15, 9.17, 34.58], [-6.69, 10.72, 32.41], [-7.15, 9.17, 30.28], [-8.28, 10.29, 29.16], [-6.75, 10.73, 27.96], [-9.86, 9.86, 39.09], [2.71, 3.34, 36.88], [1.15, 2.89, 35.74], [-9.84, 9.84, 34.58], [2.73, 3.32, 32.41], [-9.87, 9.85, 30.25], [1.15, 2.9, 29.02], [2.76, 3.29, 27.96], [-9.19, 7.17, 39.09], [-8.73, 8.73, 36.88], [-10.3, 8.28, 35.74], [-9.17, 7.15, 34.58], [-8.71, 8.7, 32.41], [-9.16, 7.14, 30.23], [-10.29, 8.27, 29.09], [-8.72, 8.77, 27.96], [-4.48, 8.52, 39.09], [-8.06, 6.04, 36.88], [-5.59, 9.62, 35.74], [-4.46, 8.49, 34.58], [-8.04, 6.01, 32.41], [-4.44, 8.51, 30.25], [-5.58, 9.63, 29.09], [-8.06, 6.04, 27.84], [-6.5, 6.5, 39.09], [-6.04, 8.05, 36.88], [-7.6, 7.6, 35.74], [-6.48, 6.47, 34.58], [-6.02, 8.03, 32.41], [-6.5, 6.46, 30.25], [-7.62, 7.6, 29.09], [-6.04, 8.06, 28.1], [-1.79, 7.84, 39.09], [-5.37, 5.36, 36.88], [-6.93, 4.91, 35.74], [-1.77, 7.82, 34.58], [-5.34, 5.34, 32.41], [-1.77, 7.83, 30.24], [-6.94, 4.92, 29.06], [-5.35, 5.38, 27.96], [-1.11, 5.15, 39.09], [-0.65, 6.71, 36.88], [-2.22, 6.26, 35.74], [-1.09, 5.13, 34.58], [-0.63, 6.68, 32.41], [-1.08, 5.1, 30.2], [-2.23, 6.26, 29.09], [-0.66, 6.72, 27.98], [-3.8, 5.82, 39.09], [-3.35, 7.38, 36.88], [-4.91, 6.93, 35.74], [-3.78, 5.8, 34.58], [-3.32, 7.35, 32.41], [-3.78, 5.8, 30.28], [-4.91, 6.93, 29.13], [-3.37, 7.37, 27.96], [-3.13, 3.13, 39.09], [-2.67, 4.69, 36.88], [-4.24, 4.24, 35.74], [-3.11, 3.11, 34.58], [-2.65, 4.66, 32.41], [-3.08, 3.1, 30.2], [-4.24, 4.25, 29.09], [-2.72, 4.74, 27.97]], "relaxed_positions_A": [[-6.06, 8.08, 6.99], [-8.07, 10.09, 7.88], [-8.07, 8.07, 9.5], [-6.06, 10.09, 9.5], [-6.06, 8.08, 11.1], [-8.08, 10.1, 11.93], [-6.06, 8.08, 14.03], [-8.08, 10.1, 14.85], [-8.08, 8.08, 16.44], [-6.06, 10.1, 16.44], [-6.06, 8.08, 18.04], [-8.08, 10.1, 18.86], [-6.06, 8.08, 20.96], [-8.06, 10.08, 21.74], [-8.07, 8.17, 23.4], [-6.16, 10.09, 23.4], [-6.05, 8.07, 25.11], [-8.2, 10.22, 26.09], [-2.02, 4.04, 6.99], [-4.03, 6.05, 7.88], [-4.03, 4.03, 9.5], [-2.02, 6.05, 9.5], [-2.02, 4.04, 11.1], [-4.04, 6.06, 11.93], [-2.02, 4.04, 14.03], [-4.04, 6.06, 14.85], [-4.04, 4.04, 16.44], [-2.02, 6.06, 16.44], [-2.02, 4.04, 18.04], [-4.04, 6.06, 18.86], [-2.02, 4.04, 20.96], [-4.05, 6.07, 21.73], [-4.05, 4.01, 23.44], [-1.99, 6.07, 23.44], [-2.01, 4.03, 24.84], [-3.91, 5.93, 26.11], [-6.06, 4.04, 6.99], [-8.07, 6.05, 7.88], [-4.03, 8.07, 9.5], [-6.06, 6.05, 9.5], [-6.06, 4.04, 11.1], [-8.08, 6.06, 11.93], [-2.02, 8.08, 14.03], [-8.08, 6.06, 14.85], [-4.04, 8.08, 16.44], [-6.06, 6.06, 16.44], [-2.02, 8.08, 18.04], [-8.08, 6.06, 18.86], [-2.02, 8.08, 20.96], [-8.08, 6.06, 21.81], [-4.04, 7.97, 23.39], [-5.96, 6.06, 23.4], [-6.1, 4.08, 24.94], [-8.07, 6.05, 25.5], [-10.09, 8.08, 6.99], [0.0, 2.01, 7.88], [-8.07, 12.11, 9.5], [-10.09, 10.09, 9.5], [-10.09, 8.08, 11.1], [0.0, 2.02, 11.93], [-10.1, 8.08, 14.03], [0.0, 2.02, 14.85], [0.0, 0.0, 16.44], [2.02, 2.02, 16.44], [-10.1, 8.08, 18.04], [0.0, 2.02, 18.86], [-10.1, 8.08, 20.96], [0.01, 2.01, 21.71], [0.01, 0.03, 23.45], [1.99, 2.01, 23.45], [-10.05, 8.03, 24.94], [-0.18, 2.2, 26.02], [2.02, 4.04, 6.99], [0.0, 6.05, 7.88], [0.01, 4.03, 9.5], [-2.02, 2.02, 9.5], [2.02, 4.04, 11.1], [0.0, 6.06, 11.93], [2.02, 4.04, 14.03], [0.0, 6.06, 14.85], [0.0, 4.04, 16.44], [-2.02, 2.02, 16.44], [2.02, 4.04, 18.04], [0.0, 6.06, 18.86], [2.02, 4.04, 20.96], [-0.01, 6.07, 21.71], [0.0, 4.03, 23.36], [-2.01, 2.02, 23.36], [2.01, 4.05, 24.84], [0.17, 5.89, 25.98], [1.59, 4.48, 39.1], [-1.99, 2.0, 36.89], [0.48, 5.58, 35.75], [1.6, 4.46, 34.59], [-1.97, 1.97, 32.42], [1.59, 4.46, 30.18], [0.48, 5.58, 29.03], [-2.0, 2.04, 27.78], [-0.43, 2.46, 39.1], [0.02, 4.02, 36.89], [-1.54, 3.56, 35.75], [-0.41, 2.44, 34.59], [0.05, 3.99, 32.42], [-0.43, 2.45, 30.22], [-1.55, 3.57, 29.0], [-0.02, 4.02, 27.78], [-7.84, 11.88, 39.1], [0.7, 1.32, 36.89], [-0.87, 0.87, 35.75], [-7.82, 11.86, 34.59], [0.72, 1.3, 32.42], [-7.83, 11.89, 30.26], [-0.88, 0.88, 29.02], [0.69, 1.33, 27.97], [-7.17, 9.19, 39.1], [-6.71, 10.75, 36.89], [-8.27, 10.3, 35.75], [-7.15, 9.17, 34.59], [-6.68, 10.72, 32.42], [-7.15, 9.17, 30.3], [-8.28, 10.3, 29.18], [-6.75, 10.74, 27.98], [-9.86, 9.86, 39.1], [2.72, 3.34, 36.89], [1.15, 2.89, 35.75], [-9.84, 9.84, 34.59], [2.74, 3.32, 32.42], [-9.87, 9.85, 30.26], [1.14, 2.9, 29.02], [2.76, 3.3, 27.96], [-9.18, 7.17, 39.1], [-8.73, 8.73, 36.89], [-10.29, 8.28, 35.75], [-9.16, 7.15, 34.59], [-8.7, 8.7, 32.42], [-9.17, 7.15, 30.25], [-10.3, 8.28, 29.09], [-8.72, 8.78, 27.98], [-4.47, 8.52, 39.1], [-8.05, 6.04, 36.89], [-5.58, 9.62, 35.75], [-4.45, 8.5, 34.59], [-8.03, 6.01, 32.42], [-4.44, 8.52, 30.27], [-5.58, 9.65, 29.12], [-8.08, 6.06, 27.85], [-6.49, 6.5, 39.1], [-6.03, 8.06, 36.89], [-7.6, 7.6, 35.75], [-6.47, 6.48, 34.59], [-6.01, 8.03, 32.42], [-6.5, 6.47, 30.27], [-7.63, 7.6, 29.12], [-6.06, 8.08, 28.1], [-1.78, 7.84, 39.1], [-5.36, 5.36, 36.89], [-6.93, 4.91, 35.75], [-1.76, 7.82, 34.59], [-5.34, 5.34, 32.42], [-1.78, 7.84, 30.23], [-6.95, 4.93, 29.06], [-5.37, 5.41, 27.97], [-1.11, 5.15, 39.1], [-0.65, 6.71, 36.89], [-2.21, 6.26, 35.75], [-1.09, 5.13, 34.59], [-0.63, 6.68, 32.42], [-1.08, 5.11, 30.2], [-2.23, 6.27, 29.09], [-0.66, 6.72, 27.97], [-3.8, 5.83, 39.1], [-3.34, 7.38, 36.89], [-4.91, 6.93, 35.75], [-3.78, 5.8, 34.59], [-3.32, 7.36, 32.42], [-3.78, 5.8, 30.28], [-4.92, 6.94, 29.16], [-3.39, 7.39, 27.97], [-3.13, 3.13, 39.1], [-2.67, 4.69, 36.89], [-4.23, 4.24, 35.75], [-3.11, 3.11, 34.59], [-2.65, 4.66, 32.42], [-3.09, 3.1, 30.2], [-4.25, 4.25, 29.09], [-2.73, 4.75, 27.96]], "largest_force_eV_per_A": 0.041}, "notes_on_the_results": {"warnings": ["The Fermi level has reached r²SCAN's own conduction band, whose carriers hold it back, so the barriers are less sure. The edges are read just behind the relaxed atoms.", "A negative barrier's size isn't reliable, since the edges were corrected after the charge had settled, and the k-mesh misses the band's extremum. It means that there is little or no barrier, and that the other is about the gap."]}, "run_times": ["structure search with the learned potential PET-MAD and D3 (186 atoms): 287 s on 16 vCPUs (AMD EPYC).", "r²SCAN+rVV10 potentials and edges of a bulk crystal in our DFT code (6 atoms): 9 s on 16 vCPUs (Intel Xeon).", "HSE06 band edges of a bulk crystal in our DFT code (6 atoms): 19 s on 16 vCPUs (Intel Xeon).", "r²SCAN+rVV10 relaxation of a slab in our DFT code, 3 runs (90 to 186 atoms): 119 to 1,115 s each on 16 vCPUs (AMD EPYC, Intel Xeon).", "r²SCAN+rVV10 single point of a slab in our DFT code, 3 runs (90 to 186 atoms): 79 to 509 s each on 16 vCPUs (AMD EPYC, Intel Xeon)."]}